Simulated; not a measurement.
{"material": "F-43m GaAs(100) on C2/c Ba₂ZnO₃(001)", "family": "junctions of semiconductors and insulators", "design": {"substrate": "Ba2ZnO3", "film": "GaAs", "fit": 1}, "method": "One abrupt interface between two stoichiometric slabs in vacuum, at 0 K, with the film strained to the substrate. Indices are on the axes of each space group's standard setting. Each crystal was relaxed beforehand in r²SCAN+rVV10 in VASP. The learned potential PET-MAD ranked its faces and endings, and with D3 chose the arrangement, and but for magnetic metals and some other magnets set the film's thinning and inner displacements and each slab's far face, which DFT holds as they are. r²SCAN+rVV10 in our DFT code (PAW, 480 eV, dipole correction) relaxed up to 6 Å on each side of the interface, and the same atoms of each slab alone, for up to three pairs of endings. The values are those of the pair with the highest work of separation less the cost of its two cuts, which is the potential's less what the bare slabs gain in DFT. Band edges are those of the unstrained bulk crystals in HSE06, plus any spin–orbit shift from r²SCAN in VASP, lined up by the atoms' potentials in each slab's middle, and followed to the interface along any field there.", "check_against_measurements": {"summary": "The valence offsets were compared with published measurements on 103 pairs, whatever face was measured, and the conduction offsets on 40, many of them derived from measured gaps. They were 0.91 and 0.93 eV off (root mean square). Half of the valence offsets were within 0.38 eV, but 19 missed by over 1 eV, and the worst by 3.9 eV. Sorted afterwards, those with a face that is said to be made neutral by a partly filled plane, or with a warning of a field, did no better than predicting no change, and those with a gap of over 6 eV were about 1.2 eV off. The work and the dipole are unchecked. About a fifth of the library was added after this comparison: most of its magnets, ordered alloys and semimetals, every crystal of over 24 atoms, and those with Pr, Nd or a noble gas.", "properties": {"valence offset": {"bar": "missed, with a mean error in a change of 0.92 eV, against a bar of 0.35 and 1.76 for predicting no change", "least_change_taken_as_resolved": "0.95 eV"}, "conduction offset": {"bar": "missed, with a mean error in a change of 0.70 eV, against a bar of 0.35 and 1.42 for predicting no change", "least_change_taken_as_resolved": "0.95 eV"}}}, "known_limit": "Our DFT code often warns that a k-mesh, which is shifted off Γ, lacks the crystal's symmetry. For 107 bulk crystals with that warning, the HSE06 gaps were within 0.1 eV of VASP's. Its effect on the slabs is untested.", "warnings": ["Nothing tests how far the two crystals would react in time, or whether this interface could be grown. Other faces, endings or oxygen contents can give very different values."], "caution": "Some of these results are doubtful; see the notes after them.", "substrate": {"formula": "Ba2ZnO3", "space_group": "C2/c", "lattice_lengths_A": [5.803, 11.328, 12.557], "face": "(001)", "cells_in_the_ending": 1, "outer_planes_before_relaxing": "O, Ba at 0.5 Å, BaO at 1.4 Å, Zn at 1.6 Å", "on_the_relaxed_bare_face": "each element's outermost atom lies at a depth of 0.0 Å for O, 0.3 Å for Ba and 1.3 Å for Zn", "hse06_gap_eV": 4.47, "r2scan_rvv10_gap_without_spin_orbit_coupling_eV": 3.44, "spin_orbit_coupling_included": true, "bare_ionisation_energy_eV": 5.21, "bare_electron_affinity_eV": 0.74}, "film": {"formula": "GaAs", "space_group": "F-43m", "lattice_lengths_A": [5.65, 5.65, 5.65], "face": "(100)", "cells_in_the_ending": 2, "outer_planes_before_relaxing": "Ga, As₂ at 1.4 Å, Ga₂ at 2.8 Å", "on_the_relaxed_bare_face": "each element's outermost atom lies at a depth of 0.0 Å for Ga and 0.1 Å for As", "note": "The lattice lengths are the unstrained crystal's, and the bare levels the strained film's.", "hse06_gap_eV": 1.31, "r2scan_rvv10_gap_without_spin_orbit_coupling_eV": 1.02, "spin_orbit_coupling_included": true, "bare_ionisation_energy_eV": 4.92, "bare_electron_affinity_eV": 3.62}, "fit": "4 cells of GaAs(100) on 2 of Ba₂ZnO₃(001), with [010] along [100], in 65.7 Å² and 136 atoms; the film is strained by +2.7% and +0.3% in the plane and −1.4% along its normal", "values": {"valence_offset_eV": 2.57, "conduction_offset_eV": -0.59, "work_of_separation_J_per_m2": 1.09, "shortest_distance_across_A": 1.84, "interface_dipole_eV": 2.29, "alignment": "straddling (type I), with the lower conduction edge in GaAs and the higher valence edge in GaAs"}, "standard_errors": {}, "definitions": {"valence_offset_eV": "The film's valence edge less the substrate's.", "conduction_offset_eV": "The film's conduction edge less the substrate's.", "work_of_separation_J_per_m2": "The energy to part the interface into two relaxed slabs, with the film still strained.", "shortest_distance_across_A": "The shortest distance between an atom of the substrate and one of the film.", "interface_dipole_eV": "How far joining raises the film's levels against the substrate's, from where a common vacuum level puts them."}, "search": ["the learned potential PET-MAD, with D3's dispersion, relaxed 32 placings of 2 pairs of endings, and has a work of separation of 1.07 J/m² for this one", "Ba₂ZnO₃ ends, before relaxing and in one cell of its face, in O, Ba at 0.5 Å, BaO at 1.4 Å, Zn at 1.6 Å", "GaAs(100) is made neutral by a partly filled outer plane, and ends, before relaxing and in 2 cells of its face, in Ga, As₂ at 1.4 Å, Ga₂ at 2.8 Å"], "other_endings": ["in the same DFT with GaAs ending in As, Ga₂ at 1.4 Å, As₂ at 2.8 Å, which ranks 0.48 J/m² behind: valence offset +2.28 eV, conduction offset −0.88 eV, dipole +3.06 eV and work of separation 0.97 J/m², with a bare ionisation energy of 5.98 eV for GaAs and As–O nearest across (its joined cell's furthest atom, of Ga, moved 1.03 Å; less sure, for states deep in a bare slab's gap)"], "bonding": "shortest distance across 1.84 Å (Ga–O, the film's atom first); contacts within 1.17 times their covalent radii and 0.7 Å of both atoms' shortest: Ga–O 3.0 per nm² at 1.84–1.86 Å, As–Ba 7.6 per nm² at 3.22–3.71 Å", "structure": {"cell_A": [[5.803, 0.0, 0.0], [0.0, 11.328, 0.0], [0.0, 0.0, 53.76]], "symbols": "O Ba O Ba Zn O O Zn Ba O Ba O O Ba O Ba Zn O O Zn Ba O Ba O O Ba O Ba Zn O O Zn Ba O Ba O O Ba O Ba Zn O O Zn Ba O Ba O O Ba O Ba Zn O O Zn Ba O Ba O O Ba O Ba Zn O O Zn Ba O Ba O Ga As As Ga Ga As As Ga Ga As As Ga Ga As As Ga Ga As As Ga Ga As As Ga Ga As As Ga Ga As As Ga Ga As As Ga Ga As As Ga Ga As As Ga Ga As As Ga Ga As As Ga Ga As As Ga Ga As As Ga Ga As As Ga", "substrate_atoms": 72, "positions_from_the_learned_potential_A": [[0.7, 4.36, 6.96], [3.18, 4.28, 7.27], [2.92, 1.95, 8.12], [0.33, 2.32, 8.33], [3.25, 0.02, 8.29], [4.91, 11.28, 9.41], [4.86, 4.57, 9.45], [0.7, 11.31, 10.53], [3.59, 2.31, 10.72], [0.96, 1.92, 10.93], [0.69, 4.48, 11.64], [3.44, 4.55, 12.17], [3.75, 1.12, 13.04], [0.7, 1.18, 13.55], [0.4, 3.73, 14.27], [3.6, 3.34, 14.52], [0.69, 5.64, 14.65], [2.33, 5.63, 15.74], [2.33, 1.08, 15.74], [3.97, 5.64, 16.83], [1.06, 3.34, 16.96], [4.26, 3.73, 17.21], [3.96, 1.18, 17.93], [0.92, 1.12, 18.44], [1.23, 4.55, 19.3], [3.83, 4.42, 19.82], [3.89, 1.8, 20.69], [0.83, 2.36, 20.71], [4.0, 11.21, 21.07], [5.44, 10.86, 22.49], [5.38, 4.69, 21.89], [1.41, 0.13, 23.06], [4.01, 1.93, 23.55], [1.42, 2.09, 23.12], [1.06, 4.35, 24.01], [3.88, 4.41, 24.55], [3.61, 10.02, 6.96], [0.28, 9.94, 7.27], [0.01, 7.61, 8.12], [3.23, 7.99, 8.33], [0.35, 5.69, 8.29], [2.01, 5.61, 9.41], [1.96, 10.24, 9.45], [3.6, 5.65, 10.53], [0.68, 7.97, 10.72], [3.86, 7.58, 10.93], [3.59, 10.14, 11.64], [0.54, 10.21, 12.17], [0.85, 6.78, 13.04], [3.6, 6.84, 13.55], [3.3, 9.39, 14.27], [0.7, 9.0, 14.52], [3.59, 11.31, 14.65], [5.23, 11.3, 15.74], [5.23, 6.74, 15.74], [1.07, 11.31, 16.83], [3.96, 9.0, 16.96], [1.36, 9.39, 17.21], [1.06, 6.84, 17.93], [3.82, 6.78, 18.44], [4.13, 10.21, 19.3], [1.08, 10.16, 19.76], [0.81, 7.63, 20.49], [4.02, 8.0, 20.71], [0.94, 5.7, 20.89], [2.43, 5.79, 22.16], [2.53, 10.21, 21.91], [4.15, 5.72, 23.08], [1.48, 8.09, 23.0], [4.72, 7.55, 23.25], [4.63, 9.53, 24.66], [2.59, 11.19, 24.61], [0.24, 7.98, 46.8], [4.42, 3.92, 46.72], [1.88, 6.37, 46.72], [3.15, 2.32, 45.24], [0.25, 5.14, 45.22], [1.7, 3.73, 43.8], [4.6, 6.56, 43.8], [0.25, 2.31, 42.42], [3.15, 5.15, 42.42], [4.6, 3.73, 41.02], [1.7, 6.56, 41.02], [3.15, 2.31, 39.63], [0.25, 5.15, 39.63], [1.7, 3.73, 38.24], [4.6, 6.56, 38.24], [0.25, 7.98, 36.84], [3.15, 5.15, 36.84], [4.6, 3.73, 35.45], [1.7, 6.56, 35.45], [3.15, 2.31, 34.06], [0.25, 5.15, 34.06], [1.7, 3.73, 32.66], [4.6, 6.56, 32.66], [0.24, 7.99, 31.25], [3.16, 5.14, 31.28], [4.64, 3.76, 29.9], [1.73, 6.57, 29.89], [3.15, 7.95, 28.43], [0.31, 5.18, 28.48], [1.65, 3.59, 27.1], [4.82, 6.75, 27.01], [3.5, 4.92, 26.29], [0.24, 2.31, 46.8], [4.42, 9.59, 46.72], [1.88, 0.7, 46.72], [3.15, 7.98, 45.24], [0.25, 10.81, 45.22], [1.7, 9.39, 43.8], [4.6, 0.9, 43.8], [0.25, 7.98, 42.42], [3.15, 10.81, 42.42], [4.6, 9.39, 41.02], [1.7, 0.9, 41.02], [3.15, 7.98, 39.63], [0.25, 10.81, 39.63], [1.7, 9.39, 38.24], [4.6, 0.9, 38.24], [0.25, 2.31, 36.84], [3.15, 10.81, 36.84], [4.6, 9.39, 35.45], [1.7, 0.9, 35.45], [3.15, 7.98, 34.06], [0.25, 10.81, 34.06], [1.7, 9.39, 32.66], [4.6, 0.9, 32.66], [0.26, 2.31, 31.26], [3.13, 10.82, 31.26], [4.56, 9.39, 29.87], [1.68, 0.88, 29.86], [3.19, 2.33, 28.54], [0.16, 10.8, 28.45], [1.48, 9.19, 26.99], [4.68, 1.06, 26.99], [2.67, 11.17, 26.45]], "relaxed_positions_A": [[0.7, 4.36, 6.96], [3.18, 4.28, 7.27], [2.92, 1.95, 8.12], [0.33, 2.32, 8.33], [3.25, 0.02, 8.29], [4.91, 11.28, 9.41], [4.86, 4.57, 9.45], [0.7, 11.31, 10.53], [3.59, 2.31, 10.72], [0.96, 1.92, 10.93], [0.69, 4.48, 11.64], [3.44, 4.55, 12.17], [3.75, 1.12, 13.04], [0.7, 1.18, 13.55], [0.4, 3.73, 14.27], [3.6, 3.34, 14.52], [0.69, 5.64, 14.65], [2.33, 5.63, 15.74], [2.33, 1.08, 15.74], [3.97, 5.64, 16.83], [1.06, 3.34, 16.96], [4.26, 3.73, 17.21], [3.96, 1.18, 17.93], [0.92, 1.12, 18.44], [1.23, 4.55, 19.3], [3.81, 4.44, 19.85], [3.9, 1.81, 20.66], [0.8, 2.37, 20.71], [4.0, 11.21, 21.07], [5.48, 10.84, 22.45], [5.38, 4.69, 21.89], [1.42, 0.13, 23.07], [4.03, 1.95, 23.52], [1.43, 2.1, 23.08], [1.06, 4.34, 24.04], [3.9, 4.41, 24.54], [3.61, 10.02, 6.96], [0.28, 9.94, 7.27], [0.01, 7.61, 8.12], [3.23, 7.99, 8.33], [0.35, 5.69, 8.29], [2.01, 5.61, 9.41], [1.96, 10.24, 9.45], [3.6, 5.65, 10.53], [0.68, 7.97, 10.72], [3.86, 7.58, 10.93], [3.59, 10.14, 11.64], [0.54, 10.21, 12.17], [0.85, 6.78, 13.04], [3.6, 6.84, 13.55], [3.3, 9.39, 14.27], [0.7, 9.0, 14.52], [3.59, 11.31, 14.65], [5.23, 11.3, 15.74], [5.23, 6.74, 15.74], [1.07, 11.31, 16.83], [3.96, 9.0, 16.96], [1.36, 9.39, 17.21], [1.06, 6.84, 17.93], [3.82, 6.78, 18.44], [4.13, 10.21, 19.3], [1.08, 10.17, 19.79], [0.81, 7.63, 20.47], [4.0, 8.0, 20.74], [0.93, 5.71, 20.89], [2.44, 5.8, 22.14], [2.55, 10.18, 21.93], [4.15, 5.72, 23.1], [1.44, 8.07, 23.02], [4.7, 7.56, 23.22], [4.6, 9.56, 24.66], [2.64, 11.28, 24.58], [0.28, 8.02, 46.8], [4.45, 3.97, 46.71], [1.91, 6.42, 46.71], [3.18, 2.36, 45.23], [0.28, 5.19, 45.21], [1.74, 3.78, 43.79], [4.63, 6.61, 43.79], [0.28, 2.36, 42.41], [3.18, 5.19, 42.41], [4.64, 3.78, 41.01], [1.73, 6.61, 41.01], [3.18, 2.36, 39.62], [0.28, 5.19, 39.62], [1.73, 3.78, 38.23], [4.64, 6.61, 38.23], [0.28, 8.03, 36.83], [3.18, 5.19, 36.83], [4.64, 3.78, 35.44], [1.73, 6.61, 35.44], [3.18, 2.36, 34.05], [0.28, 5.19, 34.05], [1.73, 3.78, 32.65], [4.64, 6.61, 32.65], [0.28, 8.03, 31.24], [3.19, 5.2, 31.27], [4.68, 3.81, 29.9], [1.76, 6.62, 29.87], [3.19, 8.0, 28.41], [0.34, 5.21, 28.47], [1.69, 3.62, 27.11], [4.85, 6.77, 26.96], [3.53, 4.93, 26.29], [0.28, 2.36, 46.8], [4.45, 9.64, 46.71], [1.91, 0.75, 46.71], [3.18, 8.03, 45.23], [0.28, 10.86, 45.21], [1.74, 9.44, 43.79], [4.63, 0.95, 43.79], [0.28, 8.03, 42.41], [3.18, 10.86, 42.41], [4.64, 9.44, 41.01], [1.73, 0.95, 41.01], [3.18, 8.03, 39.62], [0.28, 10.86, 39.62], [1.73, 9.44, 38.23], [4.64, 0.95, 38.23], [0.28, 2.36, 36.83], [3.18, 10.86, 36.83], [4.64, 9.44, 35.44], [1.73, 0.95, 35.44], [3.18, 8.03, 34.05], [0.28, 10.86, 34.05], [1.73, 9.44, 32.65], [4.64, 0.95, 32.65], [0.29, 2.36, 31.26], [3.17, 10.86, 31.26], [4.59, 9.43, 29.86], [1.72, 0.92, 29.86], [3.24, 2.37, 28.56], [0.19, 10.85, 28.44], [1.54, 9.28, 26.97], [4.72, 1.13, 26.98], [2.68, 11.29, 26.43]], "largest_force_eV_per_A": 0.055}, "notes_on_the_results": {"warnings": ["GaAs's bare levels, and so the dipole, are those of its partly filled plane, and may be far from a real surface's. So may the line-up, where the crystals hardly bond.", "The joined cell has rearranged, moving an atom of O in Ba₂ZnO₃ by 1.7 Å, and another search could end elsewhere."]}, "run_times": ["structure search with the learned potential PET-MAD and D3 (136 atoms): 300 s on 16 vCPUs (AMD EPYC).", "r²SCAN+rVV10 potentials and edges of a bulk crystal in our DFT code, 2 runs (2 to 24 atoms): 9 to 14 s each on 16 vCPUs (AMD EPYC, Intel Xeon).", "HSE06 band edges of a bulk crystal in our DFT code (24 atoms): 9 s on 60 vCPUs (AMD EPYC).", "HSE06 band edges of a bulk crystal in our DFT code (2 atoms): 11 s on 16 vCPUs (Intel Xeon).", "r²SCAN+rVV10 relaxation of a slab in our DFT code, 5 runs (64 to 136 atoms): 49 to 981 s each on 16 vCPUs (AMD EPYC, Intel Xeon).", "r²SCAN+rVV10 single point of a slab in our DFT code, 5 runs (64 to 136 atoms): 49 to 484 s each on 16 vCPUs (Intel Xeon)."]}